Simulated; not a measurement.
{"material": "F-43m InP(110) on F-43m CdSe(110)", "family": "junctions of semiconductors and insulators", "design": {"substrate": "CdSe F-43m", "film": "InP", "fit": 1}, "method": "One abrupt interface between two stoichiometric slabs in vacuum, at 0 K, with the film strained to the substrate. Indices are on the axes of each space group's standard setting. Each crystal was relaxed beforehand in r²SCAN+rVV10 in VASP. The learned potential PET-MAD ranked its faces and endings, and with D3 chose the arrangement, and but for magnetic metals and some other magnets set the film's thinning and inner displacements and each slab's far face, which DFT holds as they are. r²SCAN+rVV10 in our DFT code (PAW, 480 eV, dipole correction) relaxed up to 6 Å on each side of the interface, and the same atoms of each slab alone, for up to three pairs of endings. The values are those of the pair with the highest work of separation less the cost of its two cuts, which is the potential's less what the bare slabs gain in DFT. Band edges are those of the unstrained bulk crystals in HSE06, plus any spin–orbit shift from r²SCAN in VASP, lined up by the atoms' potentials in each slab's middle, and followed to the interface along any field there.", "check_against_measurements": {"summary": "The valence offsets were compared with published measurements on 103 pairs, whatever face was measured, and the conduction offsets on 40, many of them derived from measured gaps. They were 0.91 and 0.93 eV off (root mean square). Half of the valence offsets were within 0.38 eV, but 19 missed by over 1 eV, and the worst by 3.9 eV. Sorted afterwards, those with a face that is said to be made neutral by a partly filled plane, or with a warning of a field, did no better than predicting no change, and those with a gap of over 6 eV were about 1.2 eV off. The work and the dipole are unchecked. About a fifth of the library was added after this comparison: most of its magnets, ordered alloys and semimetals, every crystal of over 24 atoms, and those with Pr, Nd or a noble gas.", "properties": {"valence offset": {"bar": "missed, with a mean error in a change of 0.92 eV, against a bar of 0.35 and 1.76 for predicting no change", "least_change_taken_as_resolved": "0.95 eV"}, "conduction offset": {"bar": "missed, with a mean error in a change of 0.70 eV, against a bar of 0.35 and 1.42 for predicting no change", "least_change_taken_as_resolved": "0.95 eV"}}}, "known_limit": "Our DFT code often warns that a k-mesh, which is shifted off Γ, lacks the crystal's symmetry. For 107 bulk crystals with that warning, the HSE06 gaps were within 0.1 eV of VASP's. Its effect on the slabs is untested.", "warnings": ["Nothing tests how far the two crystals would react in time, or whether this interface could be grown. Other faces, endings or oxygen contents can give very different values."], "substrate": {"formula": "CdSe", "space_group": "F-43m", "lattice_lengths_A": [6.111, 6.111, 6.111], "face": "(110)", "cells_in_the_ending": 1, "outer_planes_before_relaxing": "CdSe, CdSe at 2.2 Å", "on_the_relaxed_bare_face": "each element's outermost atom lies at a depth of 0.0 Å for Se and 0.7 Å for Cd", "hse06_gap_eV": 1.39, "r2scan_rvv10_gap_without_spin_orbit_coupling_eV": 1.01, "spin_orbit_coupling_included": true, "bare_ionisation_energy_eV": 6.18, "bare_electron_affinity_eV": 4.79}, "film": {"formula": "InP", "space_group": "F-43m", "lattice_lengths_A": [5.886, 5.886, 5.886], "face": "(110)", "cells_in_the_ending": 1, "outer_planes_before_relaxing": "InP, InP at 2.1 Å", "on_the_relaxed_bare_face": "each element's outermost atom lies at a depth of 0.0 Å for P and 0.6 Å for In", "note": "The lattice lengths are the unstrained crystal's, and the bare levels the strained film's.", "hse06_gap_eV": 1.38, "r2scan_rvv10_gap_without_spin_orbit_coupling_eV": 1.06, "spin_orbit_coupling_included": true, "bare_ionisation_energy_eV": 5.71, "bare_electron_affinity_eV": 4.33}, "fit": "1 cell of InP(110) on 1 of CdSe(110), with [1-10] along [1-10], in 26.4 Å² and 44 atoms; the film is strained by +3.8% and +3.8% in the plane and −2.4% along its normal", "values": {"valence_offset_eV": 0.36, "conduction_offset_eV": 0.35, "work_of_separation_J_per_m2": 1.25, "shortest_distance_across_A": 2.53, "interface_dipole_eV": -0.12, "alignment": "staggered (type II), with the lower conduction edge in CdSe and the higher valence edge in InP"}, "standard_errors": {}, "definitions": {"valence_offset_eV": "The film's valence edge less the substrate's.", "conduction_offset_eV": "The film's conduction edge less the substrate's.", "work_of_separation_J_per_m2": "The energy to part the interface into two relaxed slabs, with the film still strained.", "shortest_distance_across_A": "The shortest distance between an atom of the substrate and one of the film.", "interface_dipole_eV": "How far joining raises the film's levels against the substrate's, from where a common vacuum level puts them."}, "search": ["the learned potential PET-MAD, with D3's dispersion, relaxed 32 placings, and has a work of separation of 1.25 J/m² for this one", "CdSe ends, before relaxing and in one cell of its face, in CdSe, CdSe at 2.2 Å", "InP ends, before relaxing and in one cell of its face, in InP, InP at 2.1 Å"], "other_endings": [], "bonding": "shortest distance across 2.53 Å (P–Cd, the film's atom first); contacts within 1.17 times their covalent radii and 0.7 Å of both atoms' shortest: P–Cd 3.8 per nm² at 2.53 Å, In–Se 3.8 per nm² at 2.67 Å", "structure": {"cell_A": [[4.321, 0.0, 0.0], [0.0, 6.111, 0.0], [0.0, 0.0, 57.6]], "symbols": "Cd Se Cd Se Cd Se Cd Se Cd Se Cd Se Cd Se Cd Se Cd Se Cd Se Cd Se In P In P In P In P In P In P In P In P In P In P In P", "substrate_atoms": 22, "positions_from_the_learned_potential_A": [[0.0, 0.48, 7.38], [2.17, 1.69, 6.65], [2.17, 3.07, 8.87], [0.0, 4.6, 9.04], [0.01, 0.04, 11.2], [2.16, 1.57, 11.11], [2.16, 3.06, 13.31], [0.0, 4.58, 13.31], [0.0, 0.0, 15.47], [2.16, 1.53, 15.47], [2.16, 3.06, 17.63], [0.0, 4.58, 17.63], [0.0, 0.0, 19.79], [2.16, 1.53, 19.79], [2.16, 3.06, 21.95], [0.0, 4.58, 21.95], [4.32, 0.01, 24.09], [2.16, 1.53, 24.11], [2.16, 3.07, 26.24], [4.32, 4.6, 26.26], [4.31, 6.0, 28.51], [2.15, 1.49, 28.4], [2.14, 3.35, 50.32], [4.3, 4.55, 50.95], [4.3, 6.01, 48.83], [2.14, 1.35, 48.76], [2.13, 2.95, 46.7], [4.29, 4.44, 46.75], [4.29, 5.99, 44.7], [2.13, 1.36, 44.7], [2.13, 2.94, 42.67], [4.29, 4.41, 42.67], [4.29, 5.99, 40.63], [2.13, 1.36, 40.63], [2.13, 2.94, 38.6], [4.29, 4.41, 38.6], [4.29, 5.99, 36.57], [2.13, 1.36, 36.57], [2.13, 2.94, 34.55], [4.29, 4.42, 34.55], [4.3, 6.0, 32.51], [2.14, 1.35, 32.51], [2.15, 3.03, 30.57], [4.31, 4.43, 30.49]], "relaxed_positions_A": [[0.0, 0.48, 7.38], [2.17, 1.69, 6.65], [2.17, 3.07, 8.87], [0.0, 4.6, 9.04], [0.01, 0.04, 11.2], [2.16, 1.57, 11.11], [2.16, 3.06, 13.31], [0.0, 4.58, 13.31], [0.0, 0.0, 15.47], [2.16, 1.53, 15.47], [2.16, 3.06, 17.63], [0.0, 4.58, 17.63], [0.0, 0.0, 19.79], [2.16, 1.53, 19.79], [2.16, 3.06, 21.95], [0.0, 4.58, 21.95], [4.32, 0.01, 24.09], [2.16, 1.53, 24.11], [2.16, 3.07, 26.24], [4.32, 4.6, 26.26], [4.31, 6.0, 28.51], [2.15, 1.49, 28.4], [2.14, 3.35, 50.32], [4.3, 4.55, 50.95], [4.3, 6.01, 48.83], [2.14, 1.35, 48.76], [2.13, 2.95, 46.7], [4.29, 4.44, 46.75], [4.29, 5.99, 44.7], [2.13, 1.36, 44.7], [2.13, 2.94, 42.67], [4.29, 4.41, 42.67], [4.29, 5.99, 40.63], [2.13, 1.36, 40.63], [2.13, 2.94, 38.6], [4.29, 4.41, 38.6], [4.29, 5.99, 36.57], [2.13, 1.36, 36.57], [2.13, 2.94, 34.55], [4.29, 4.42, 34.55], [4.3, 6.0, 32.51], [2.14, 1.35, 32.51], [2.15, 3.03, 30.57], [4.31, 4.43, 30.49]], "largest_force_eV_per_A": 0.055}, "run_times": ["structure search with the learned potential PET-MAD and D3 (44 atoms): 102 s on 16 vCPUs (AMD EPYC).", "r²SCAN+rVV10 potentials and edges of a bulk crystal in our DFT code, 2 runs (2 atoms): 6 to 13 s each on 16 vCPUs (Intel Xeon).", "HSE06 band edges of a bulk crystal in our DFT code, 2 runs (2 atoms): 11 to 19 s each on 16 vCPUs (Intel Xeon).", "r²SCAN+rVV10 relaxation of a slab in our DFT code, 3 runs (22 to 44 atoms): 23 to 35 s each on 16 vCPUs (AMD EPYC).", "r²SCAN+rVV10 single point of a slab in our DFT code, 3 runs (22 to 44 atoms): 11 to 43 s each on 16 vCPUs (AMD EPYC)."]}